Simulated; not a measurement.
{"subject": "Diffusion of the Al interstitial along the coincidence interface of Al3Sc(111) with N-terminated WC-type TaN(0001)", "series": ["Interstitials diffusing along the coincidence interface of Al3Sc(111) with N-terminated WC-type TaN(0001), in which the moving element changes", "Diffusion of the Al interstitial along interfaces of Al3Sc (L12), in which the liner or cap changes"], "method": "Plane-wave PAW r²SCAN, at a cutoff of 510 eV, with no spin–orbit coupling, zero-point energy, tunnelling or entropy. The periodic cell has 156 sites and one defect, 10.0 Å from its images. Its size is fixed, as are the atoms at its second interface, 13.1 Å away through the Al3Sc and 9.9 Å on the other side. The perfect crystal's cell has 108 sites, and meshes that are about as dense. A learned potential proposed the defect's forms and the hops between them, some of several atoms at once, from 4.5 Å into the Al3Sc, where heights are negative, to 1.0 Å beyond the interface. An optimiser of ours then relaxed on r²SCAN's forces the forms that might be lowest, and the forms and saddles of the lowest routes, aiming at 0.03 eV/Å, on 4 k-points and with a Gaussian smearing of 0.25 eV. Those runs had no spin. Each relaxed hop was traced from end to end, in steps that move no atom by more than about 1 Å, so a short one may have no points but its ends and its top. No frequencies were calculated. Each energy is a single point on 28 k-points, with a search for lower electronic states, extrapolated from a smearing of 0.15 eV. There the program solves a few k-points and interpolates to the rest, and the search's trials take a coarser mesh. The other methods are such single points on r²SCAN's deciding structures, on 28 k-points, scaled to their own volume of Al3Sc: PBEsol (480 eV, lengths × 0.9961) and RPBE (480 eV, lengths × 1.0128). Lengths, charges and moments are r²SCAN's. A route is a chain of hops that carries the defect on without end, at least partly along the named direction, and its migration barrier is its highest point over that defect's lowest form. Forms with Al on the other element's site, beside an extra atom of that, were sought too, and a barrier counts from one if it's lowest. Hops to them weren't sought systematically, though any that turned up count, and that atom wasn't followed away. The clean interface has the crystal's composition, and a strongly bound defect may mean that a real one doesn't. Each migration barrier counts from the lowest state in its own cell, so where the interface binds the mover it can have a higher one than the crystal and still carry more.", "known_errors": "In random cases without a gap, a second search, twice as hard and on another potential, changed the easiest direction's value by 0.03 eV on average (2% of the mean value), and by over 0.1 eV in 4 of 32, and the other direction's by 0.02 eV on average (1% of the mean value), and by over 0.1 eV in 3 of 32. In tests, mostly of metals' grain boundaries, a new search in a cell of about twice the area changed the easiest direction's value by 0.15 eV on average (8% of the mean value), and by over 0.1 eV in 7 of 12, and the other direction's by 0.13 eV on average (6% of the mean value), and by over 0.1 eV in 3 of 11. One ordered boundary or interface at 0 K isn't a real one, which is more disordered and has many routes.", "lab_check": "This sort missed its lab check, of activation energies along wires' interfaces. Differences between liners or caps were off by 0.39 eV, or 128% of their measured size. Real liners and caps are often amorphous, and ours are crystals.", "clean_interface": {"method": "r²SCAN", "surface_cells_of_wire_and_partner": [1, 4], "angle_between_their_shortest_lattice_vectors_deg": 0.0, "wire_strain_percent": 0, "partner_principal_strains_percent": [-1.6, -1.6], "wire_thickness_A": 13.1, "partner_thickness_A": 9.9, "wire_atoms_in_a_full_layer": 12, "wire_atoms_added_at_the_interface": 0, "wires_outer_layers": [{"atoms": 12, "spacing_from_the_partners_first_layer_A": 1.2}], "pairs_across_the_interface": {"Al-N": {"shortest_A": 2.01, "within_2.3_A": {"pairs_per_nm2": 31.1, "mean_A": 2.02}}, "Al-Ta": {"shortest_A": 3.06, "within_3.49_A": {"pairs_per_nm2": 31.1, "mean_A": 3.08}}, "Sc-N": {"shortest_A": 2.17, "within_2.89_A": {"pairs_per_nm2": 10.4, "mean_A": 2.17}}, "Sc-Ta": {"shortest_A": 3.2, "within_4.08_A": {"pairs_per_nm2": 10.4, "mean_A": 3.2}}}, "work_of_parting_one_layer_within_the_wire_J_m2": 2.63, "found_by": "learned potentials' searches over translations and the number of the wire's formula units, with the lowest forms relaxed in r²SCAN. The orientation and termination were chosen, and the interface was kept sharp."}, "in_the_perfect_crystal": [{"defect": "the Al interstitial", "searched": {"PET-MAD": {"starts": 114, "forms": 3, "paths": 89}, "r²SCAN": {"forms": 3, "paths": 1, "further_tops_looked_at": 4}}, "forms": [{"form": "A", "atoms_between_sites": ["Al"], "Al_atom_farthest_off_a_site": {"neighbours_A": {"Al": [2.51, 2.53, 2.53, 2.53, 2.53, 2.53]}, "next_atom_beyond_those_A": 3.45, "Voronoi_volume_A3": 15.5, "from_the_nearest_Al_site_A": 2.01}, "host_atoms_well_off_their_sites": 1, "over_the_lowest_form_eV": {"r²SCAN": 0.0}}, {"form": "B", "atoms_between_sites": ["Al", "Al"], "Al_atom_farthest_off_a_site": {"neighbours_A": {"Al": [2.42, 2.52, 2.52, 2.52, 2.52, 2.87], "Sc": [3.02, 3.02, 3.02, 3.02]}, "next_atom_beyond_those_A": 4.1, "Voronoi_volume_A3": 14.9, "from_the_nearest_Al_site_A": 1.23}, "host_atoms_well_off_their_sites": 2, "over_the_lowest_form_eV": {"r²SCAN": 0.07}}, {"form": "C", "atoms_between_sites": ["Al", "Al"], "Al_atom_farthest_off_a_site": {"neighbours_A": {"Al": [2.18, 2.55, 2.56, 2.65, 2.65], "Sc": [2.35]}, "next_atom_beyond_those_A": 2.87, "Voronoi_volume_A3": 14.4, "from_the_nearest_Al_site_A": 1.09, "Bader_charge_e": -0.71}, "host_atoms_well_off_their_sites": 2, "over_the_lowest_form_eV": {"r²SCAN": 2.85}}], "main_hops": [{"hop": 1, "between_forms": ["B", "A"], "atoms_that_move_A": [["Al", 0.82]], "Al_at_the_top": {"neighbours_A": {"Al": [2.42, 2.52, 2.52, 2.52, 2.52, 2.87], "Sc": [3.02, 3.02, 3.02, 3.02]}, "next_atom_beyond_those_A": 4.1, "Voronoi_volume_A3": 14.9}, "top": "Its higher end, as no barrier was found between the two.", "top_over_its_two_ends_eV": {"r²SCAN": [0.0, 0.07]}, "top_over_the_lowest_form_eV": {"r²SCAN": 0.07}}], "lowest_route_in_any_direction": {"hops_in_a_repeat": 2, "repeat_A": 4.09, "highest_hop": 1, "migration_barrier_eV": {"r²SCAN": 0.07, "PBEsol": 0.04, "RPBE": 0.05}}}], "at_the_interface": [{"defect": "the Al interstitial", "searched": {"PET-MAD": {"starts": 246, "forms": 11, "paths": 28}, "r²SCAN": {"forms": 5, "paths": 1, "further_tops_looked_at": 1}}, "forms": [{"form": "A", "atoms_between_sites": ["Al"], "Al_atom_farthest_off_a_site": {"height_A": -4.08, "neighbours_A": {"Al": [2.53, 2.53, 2.53, 2.56, 2.56, 2.56]}, "next_atom_beyond_those_A": 3.25, "Voronoi_volume_A3": 15.6, "from_the_nearest_Al_site_A": 2.01}, "host_atoms_well_off_their_sites": 1, "over_the_lowest_form_eV": {"r²SCAN": 0.0}}, {"form": "B", "atoms_between_sites": ["Al", "Al", "Al", "Al"], "Al_atom_farthest_off_a_site": {"height_A": -2.31, "neighbours_A": {"Al": [2.48, 2.48, 2.48, 2.59, 2.6, 2.6]}, "next_atom_beyond_those_A": 2.94, "Voronoi_volume_A3": 15.1, "from_the_nearest_Al_site_A": 1.78}, "host_atoms_well_off_their_sites": 1, "over_the_lowest_form_eV": {"r²SCAN": 0.1}}, {"form": "C", "antisites": ["Al on Sc", "Sc on Al"], "atoms_between_sites": ["Al"], "Al_atom_farthest_off_a_site": {"height_A": -0.51, "neighbours_A": {"N": [1.99, 1.99, 2.02]}, "next_atom_beyond_those_A": 2.75, "Voronoi_volume_A3": 12.1, "from_the_nearest_Al_site_A": 2.82}, "host_atoms_well_off_their_sites": 3, "over_the_lowest_form_eV": {"r²SCAN": 1.79}}, {"form": "D", "atoms_between_sites": ["Al", "Al", "Al", "Al"], "Al_atom_farthest_off_a_site": {"height_A": -0.35, "neighbours_A": {"N": [1.94, 1.94, 1.95]}, "next_atom_beyond_those_A": 2.51, "Voronoi_volume_A3": 10.8, "from_the_nearest_Al_site_A": 1.62}, "host_atoms_well_off_their_sites": 4, "over_the_lowest_form_eV": {"r²SCAN": 2.49}}, {"form": "E", "antisites": ["Al on Sc"], "atoms_between_sites": ["Sc"], "Al_atom_farthest_off_a_site": {"height_A": -0.69, "neighbours_A": {"N": [2.07, 2.07, 2.07]}, "next_atom_beyond_those_A": 2.88, "Voronoi_volume_A3": 13.3, "from_the_nearest_Al_site_A": 2.83}, "host_atoms_well_off_their_sites": 2, "over_the_lowest_form_eV": {"r²SCAN": 2.76}}], "main_hops": [{"hop": 1, "between_forms": ["A", "B"], "atoms_that_move_A": [["Al", 1.3], ["Al", 1.28]], "Al_at_the_top": {"height_A": -3.73, "neighbours_A": {"Al": [2.46, 2.53, 2.53, 2.54, 2.54, 2.91], "Sc": [2.95, 2.97, 2.98, 2.98]}, "next_atom_beyond_those_A": 4.05, "Voronoi_volume_A3": 14.9}, "top_over_its_two_ends_eV": {"r²SCAN": [0.18, 0.08]}, "top_over_the_lowest_form_eV": {"r²SCAN": 0.18}}], "lowest_route_along_[10-1]": {"hops_in_a_repeat": 2, "repeat_A": {"[10-1]": 2.89, "[-12-1]": 5.0}, "highest_hop": 1, "migration_barrier_eV": {"r²SCAN": 0.18, "PBEsol": 0.14, "RPBE": 0.15}}, "lowest_route_along_[-12-1]": {"hops_in_a_repeat": 2, "repeat_A": {"[10-1]": 2.89, "[-12-1]": 5.0}, "highest_hop": 1, "migration_barrier_eV": {"r²SCAN": 0.18, "PBEsol": 0.14, "RPBE": 0.15}}}], "result": {"in the perfect crystal": {"migration_barrier_eV": {"r²SCAN": 0.07, "PBEsol": 0.04, "RPBE": 0.05}}, "along [10-1]": {"migration_barrier_eV": {"r²SCAN": 0.18, "PBEsol": 0.14, "RPBE": 0.15}}, "along [-12-1]": {"migration_barrier_eV": {"r²SCAN": 0.18, "PBEsol": 0.14, "RPBE": 0.15}}, "segregation_energy_eV_negative_if_bound": {"r²SCAN": -0.62, "PBEsol": -0.57, "RPBE": -0.57}, "easiest_top_over_the_lowest_state_in_the_perfect_crystal_eV": {"r²SCAN": -0.44, "PBEsol": -0.43, "RPBE": -0.43}, "easiest_direction_less_the_perfect_crystal_eV": {"r²SCAN": 0.1, "PBEsol": 0.1, "RPBE": 0.09}, "agreement": "The methods agree on the sign. In r²SCAN, PBEsol and RPBE the migration barrier is higher along the interface. They span 0.01 eV, or 10% of the largest.", "with_the_segregation_energy_counted": {"about": "That difference plus the segregation energy is the change in the activation energy of the flux that this defect carries, while it's dilute and in equilibrium with the perfect crystal. A strongly bound one soon fills its sites, and then gains less. Another defect may carry more.", "easiest_direction_less_the_perfect_crystal_eV": {"r²SCAN": -0.52, "PBEsol": -0.47, "RPBE": -0.48}, "agreement": "The methods agree on the sign. In r²SCAN, PBEsol and RPBE that flux has a lower activation energy along the interface. They span 0.05 eV, or 10% of the largest."}, "log10_rates": {"about": "The common logarithm of (kT/h) exp(−E/kT), per second, with that migration barrier as E. The prefactor is assumed, and entropies and correlation are left out, so it may be off by a few powers of ten. It's for a defect that is already there.", "at_100_C": {"easiest direction": {"r²SCAN": 10.5, "PBEsol": 11.0, "RPBE": 10.9, "spread": 0.5}, "perfect crystal": {"r²SCAN": 11.9, "PBEsol": 12.4, "RPBE": 12.2, "spread": 0.5}}, "at_400_C": {"easiest direction": {"r²SCAN": 11.8, "PBEsol": 12.1, "RPBE": 12.0, "spread": 0.3}, "perfect crystal": {"r²SCAN": 12.6, "PBEsol": 12.8, "RPBE": 12.8, "spread": 0.2}}}}, "structures": {"of": "the Al interstitial, at the interface, relaxed in r²SCAN", "cell_A": [[8.6688, 5.0049, 0.0], [-8.6688, 5.0049, 0.0], [-2.8896, 1.6683, 22.9648]], "interface_at_z_A": 11.48, "symbols": "Sc Ta Ta Ta Ta N N N N Sc Ta Ta Ta Ta N N N N Sc Ta Ta Ta Ta N N N N Al Al Al Al Al Al Al Al Al Sc Sc Sc Sc Sc N N N N Ta Ta Ta Ta N N N N Ta Ta Ta Ta N N N N Sc Sc Sc Sc Sc N N N N Ta Ta Ta Ta N N N N Ta Ta Ta Ta N N N N Sc Sc Sc Sc Sc N N N N Ta Ta Ta Ta N N N N Ta Ta Ta Ta N N N N Al Al Al Al Al Al Al Al Al Al Al Al Al Al Al Al Al Al Al Al Al Al Al Al Al Al Al Al Al Al Al Al Al Al Al Al Al Al Al Al Al Al Al Al Al Al", "lowest_form_A": [[-2.89, 5.0, 22.12], [-0.0, 1.66, 19.3], [1.45, 4.17, 19.3], [2.89, 1.67, 19.3], [-1.45, 4.17, 19.3], [-1.4, 5.86, 20.74], [-2.89, 3.28, 20.74], [-4.38, 5.86, 20.74], [-0.0, 3.34, 20.67], [-5.78, 10.01, 22.12], [-2.89, 6.67, 19.3], [-1.44, 9.18, 19.3], [-0.0, 6.67, 19.3], [-4.34, 9.18, 19.3], [-4.29, 10.87, 20.74], [-5.78, 8.29, 20.74], [-7.27, 10.87, 20.74], [-2.89, 8.34, 20.67], [-0.0, 10.01, 22.12], [2.89, 6.67, 19.3], [4.34, 9.18, 19.3], [5.78, 6.67, 19.3], [1.44, 9.18, 19.3], [1.49, 10.87, 20.74], [-0.0, 8.29, 20.74], [-1.49, 10.87, 20.74], [2.89, 8.34, 20.67], [1.42, 2.52, 21.87], [-0.0, 4.97, 21.87], [-1.42, 2.52, 21.87], [-1.47, 7.52, 21.87], [-2.89, 9.98, 21.87], [-4.31, 7.52, 21.87], [4.31, 7.52, 21.87], [2.89, 9.98, 21.87], [1.47, 7.52, 21.87], [2.9, 1.68, 1.29], [-2.89, 5.01, 3.72], [0.0, 3.26, 6.19], [2.79, 1.61, 8.45], [-2.89, 5.0, 10.8], [-1.41, 5.86, 12.12], [-2.89, 3.3, 12.12], [-4.37, 5.86, 12.12], [0.0, 3.34, 12.05], [0.0, 1.66, 13.51], [1.45, 4.17, 13.51], [2.89, 1.67, 13.54], [-1.44, 4.17, 13.51], [-1.45, 5.84, 14.97], [-2.89, 3.34, 14.97], [-4.33, 5.84, 14.97], [0.0, 3.34, 14.96], [0.0, 1.67, 16.41], [1.44, 4.17, 16.41], [2.89, 1.67, 16.41], [-1.44, 4.17, 16.41], [-1.45, 5.84, 17.85], [-2.89, 3.34, 17.85], [-4.33, 5.84, 17.85], [0.0, 3.34, 17.85], [0.0, 6.67, 1.29], [-5.78, 10.01, 3.72], [-2.82, 8.38, 6.19], [0.0, 6.78, 8.45], [-5.78, 10.01, 10.8], [-4.3, 10.87, 12.12], [-5.78, 8.3, 12.12], [-7.26, 10.86, 12.12], [-2.9, 8.34, 12.05], [-2.89, 6.67, 13.51], [-1.44, 9.18, 13.51], [0.0, 6.67, 13.54], [-4.34, 9.17, 13.51], [-4.34, 10.84, 14.97], [-5.78, 8.35, 14.97], [-7.22, 10.84, 14.97], [-2.89, 8.34, 14.96], [-2.89, 6.67, 16.41], [-1.44, 9.18, 16.41], [0.0, 6.67, 16.41], [-4.33, 9.18, 16.41], [-4.34, 10.84, 17.85], [-5.78, 8.34, 17.85], [-7.22, 10.84, 17.85], [-2.89, 8.34, 17.85], [5.77, 6.68, 1.29], [0.0, 10.01, 3.78], [2.82, 8.38, 6.19], [5.88, 6.62, 8.45], [0.0, 10.01, 10.65], [1.46, 10.86, 12.12], [0.0, 8.32, 12.12], [-1.46, 10.86, 12.12], [2.9, 8.34, 12.05], [2.89, 6.67, 13.51], [4.34, 9.17, 13.51], [5.78, 6.67, 13.54], [1.44, 9.18, 13.51], [1.44, 10.84, 14.97], [0.0, 8.35, 14.97], [-1.44, 10.84, 14.97], [2.89, 8.34, 14.96], [2.89, 6.67, 16.41], [4.33, 9.18, 16.41], [5.78, 6.67, 16.41], [1.44, 9.18, 16.41], [1.44, 10.84, 17.85], [0.0, 8.34, 17.85], [-1.44, 10.84, 17.85], [2.89, 8.34, 17.85], [-1.47, 4.19, 1.4], [0.0, 1.63, 1.41], [1.47, 4.19, 1.4], [1.44, 2.54, 3.68], [0.0, 5.02, 3.76], [-1.44, 2.54, 3.68], [4.4, 0.86, 6.1], [2.94, 3.38, 6.1], [1.75, 1.01, 5.84], [-1.46, 4.27, 8.5], [-0.0, 0.0, 7.41], [1.46, 4.26, 8.5], [1.49, 2.47, 10.98], [0.0, 5.05, 10.9], [-1.49, 2.47, 10.98], [-4.36, 9.19, 1.4], [-2.89, 6.64, 1.4], [-1.41, 9.2, 1.41], [-1.47, 7.49, 3.68], [-2.92, 9.99, 3.68], [-4.34, 7.5, 3.76], [1.46, 5.78, 6.1], [0.0, 8.0, 5.84], [-1.46, 5.78, 6.1], [-4.42, 9.14, 8.5], [-2.96, 6.61, 8.5], [-1.82, 8.96, 8.82], [-1.4, 7.48, 10.98], [-2.88, 10.06, 10.98], [-4.37, 7.49, 10.9], [1.41, 9.2, 1.41], [2.9, 6.64, 1.4], [4.37, 9.19, 1.4], [4.35, 7.5, 3.76], [2.92, 9.99, 3.68], [1.48, 7.49, 3.68], [6.92, 6.01, 5.84], [5.73, 8.38, 6.1], [4.27, 5.86, 6.1], [1.82, 8.96, 8.81], [2.96, 6.61, 8.5], [4.43, 9.14, 8.51], [4.37, 7.49, 10.9], [2.88, 10.06, 10.98], [1.4, 7.48, 10.98], [0.0, 2.11, 8.81]], "top_of_the_easiest_route_A": [[-2.89, 5.0, 22.12], [0.0, 1.66, 19.3], [1.45, 4.17, 19.3], [2.89, 1.67, 19.3], [-1.45, 4.17, 19.3], [-1.4, 5.86, 20.74], [-2.89, 3.28, 20.74], [-4.38, 5.86, 20.74], [0.0, 3.34, 20.67], [-5.78, 10.01, 22.12], [-2.89, 6.67, 19.3], [-1.44, 9.18, 19.3], [0.0, 6.67, 19.3], [-4.34, 9.18, 19.3], [-4.29, 10.87, 20.74], [-5.78, 8.29, 20.74], [-7.27, 10.87, 20.74], [-2.89, 8.34, 20.67], [0.0, 10.01, 22.12], [2.89, 6.67, 19.3], [4.34, 9.18, 19.3], [5.78, 6.67, 19.3], [1.44, 9.18, 19.3], [1.49, 10.87, 20.74], [0.0, 8.29, 20.74], [-1.49, 10.87, 20.74], [2.89, 8.34, 20.67], [1.42, 2.52, 21.87], [0.0, 4.97, 21.87], [-1.42, 2.52, 21.87], [-1.47, 7.52, 21.87], [-2.89, 9.98, 21.87], [-4.31, 7.52, 21.87], [4.31, 7.52, 21.87], [2.89, 9.98, 21.87], [1.47, 7.52, 21.87], [2.89, 1.67, 1.29], [-2.89, 5.01, 3.72], [0.0, 3.27, 6.23], [2.73, 1.66, 8.45], [-2.89, 5.01, 10.77], [-1.41, 5.86, 12.12], [-2.9, 3.31, 12.13], [-4.36, 5.86, 12.11], [0.0, 3.35, 12.11], [0.0, 1.66, 13.53], [1.45, 4.18, 13.53], [2.9, 1.66, 13.54], [-1.45, 4.18, 13.53], [-1.45, 5.84, 14.97], [-2.89, 3.34, 14.97], [-4.33, 5.84, 14.97], [0.0, 3.34, 14.97], [0.0, 1.67, 16.41], [1.44, 4.17, 16.41], [2.89, 1.67, 16.41], [-1.44, 4.17, 16.41], [-1.45, 5.84, 17.85], [-2.89, 3.34, 17.85], [-4.33, 5.84, 17.85], [0.0, 3.34, 17.85], [0.0, 6.67, 1.3], [-5.78, 10.02, 3.72], [-2.88, 8.34, 6.14], [0.0, 6.61, 8.46], [-5.78, 10.01, 10.77], [-4.3, 10.86, 12.11], [-5.77, 8.31, 12.13], [-7.25, 10.86, 12.12], [-2.89, 8.34, 12.04], [-2.89, 6.67, 13.51], [-1.44, 9.18, 13.51], [0.0, 6.68, 13.53], [-4.34, 9.18, 13.51], [-4.34, 10.84, 14.97], [-5.78, 8.35, 14.97], [-7.22, 10.84, 14.97], [-2.89, 8.34, 14.96], [-2.89, 6.67, 16.41], [-1.44, 9.17, 16.41], [0.0, 6.67, 16.41], [-4.33, 9.18, 16.41], [-4.34, 10.84, 17.85], [-5.78, 8.34, 17.85], [-7.22, 10.84, 17.85], [-2.89, 8.34, 17.85], [5.78, 6.68, 1.29], [0.0, 10.0, 3.71], [2.89, 8.34, 6.14], [5.94, 6.67, 8.45], [0.0, 10.09, 10.63], [1.47, 10.84, 12.13], [0.0, 8.33, 12.09], [-1.47, 10.84, 12.13], [2.89, 8.34, 12.04], [2.89, 6.67, 13.51], [4.34, 9.18, 13.51], [5.77, 6.67, 13.54], [1.44, 9.18, 13.51], [1.44, 10.84, 14.97], [0.0, 8.35, 14.96], [-1.44, 10.84, 14.97], [2.89, 8.34, 14.96], [2.89, 6.67, 16.41], [4.33, 9.18, 16.41], [5.78, 6.67, 16.41], [1.44, 9.17, 16.41], [1.44, 10.84, 17.85], [0.0, 8.34, 17.85], [-1.44, 10.84, 17.85], [2.89, 8.34, 17.85], [-1.47, 4.2, 1.4], [0.0, 1.64, 1.4], [1.47, 4.19, 1.4], [1.44, 2.52, 3.7], [0.0, 5.0, 3.74], [-1.44, 2.52, 3.7], [4.37, 0.83, 6.11], [2.93, 3.34, 6.04], [1.66, 0.89, 5.85], [-1.73, 4.38, 8.28], [-0.0, 0.71, 7.75], [1.73, 4.38, 8.28], [1.54, 2.45, 11.07], [0.0, 5.06, 10.95], [-1.54, 2.45, 11.07], [-4.38, 9.2, 1.39], [-2.88, 6.65, 1.41], [-1.41, 9.2, 1.39], [-1.43, 7.5, 3.72], [-2.91, 9.98, 3.67], [-4.35, 7.5, 3.73], [1.42, 5.86, 6.03], [0.0, 8.33, 6.09], [-1.42, 5.86, 6.03], [-4.3, 9.17, 8.53], [-3.0, 6.69, 8.52], [-1.61, 8.96, 8.64], [-1.4, 7.5, 10.95], [-2.89, 10.04, 10.93], [-4.36, 7.48, 10.91], [1.41, 9.2, 1.4], [2.89, 6.65, 1.41], [4.38, 9.2, 1.39], [4.35, 7.5, 3.73], [2.91, 9.98, 3.67], [1.44, 7.5, 3.72], [7.0, 5.9, 5.85], [5.74, 8.34, 6.04], [4.3, 5.84, 6.11], [1.61, 8.97, 8.64], [3.0, 6.69, 8.52], [4.3, 9.17, 8.53], [4.36, 7.49, 10.91], [2.89, 10.04, 10.93], [1.4, 7.5, 10.95], [0.0, 2.77, 9.09]]}, "run_times": ["search for forms and paths on the learned potential PET-MAD (157 atoms): 2,619 s on 16 vCPUs (AMD EPYC).", "r²SCAN relaxations of forms, paths and saddles in the DFT code, 10 runs (109 to 157 atoms): 128 to 5,082 s each on 8 vCPUs (AMD EPYC, Intel Xeon).", "search for forms and paths on the learned potential PET-MAD, 5 runs (109 to 157 atoms): 1 to 801 s each on 8 vCPUs (AMD EPYC, Intel Xeon).", "r²SCAN single point, with a search for lower electronic states, in the DFT code, 7 runs (156 to 157 atoms): 43 to 55 s each on one H200.", "PBEsol stresses of the perfect crystal, for its lattice, in the DFT code (4 atoms): 5 s on 16 vCPUs (AMD EPYC).", "PBEsol single point, with a search for lower electronic states, in the DFT code, 3 runs (156 to 157 atoms): 20 to 21 s each on one H200.", "RPBE stresses of the perfect crystal, for its lattice, in the DFT code (4 atoms): 5 s on 16 vCPUs (AMD EPYC).", "RPBE single point, with a search for lower electronic states, in the DFT code, 3 runs (156 to 157 atoms): 22 s each on one H200.", "r²SCAN single point, with a search for lower electronic states, in the DFT code, 4 runs (108 to 109 atoms): 394 to 553 s each on 8 vCPUs (AMD EPYC, Intel Xeon).", "PBEsol single point, with a search for lower electronic states, in the DFT code, 3 runs (108 to 109 atoms): 115 to 143 s each on 8 vCPUs (AMD EPYC).", "RPBE single point, with a search for lower electronic states, in the DFT code, 3 runs (108 to 109 atoms): 92 to 125 s each on 8 vCPUs (AMD EPYC, Intel Xeon)."]}